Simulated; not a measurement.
{"property": "how strain changes a point defect's energies", "host": "silicon", "formula": "Si", "defect": "Nb on a site of Si", "symbol": "Nb_Si", "method": "Plane-wave PAW DFT, in a supercell of 256 sites with one k-point away from Γ, Gaussian smearing of 0.01 eV and no symmetry, at 0 K and without vibrations, dispersion or spin–orbit coupling. Each charge starts from its own lowest site, structure and spin, which a search of many sites, rebonded shapes and random moves had found in r²SCAN and HSE06, without strain. Other low shapes or spins were tried again here, and any that came lower was taken. HSE06 relaxed the atoms to 0.005 eV/Å without strain, and to 0.01 at each strain of the series. DD-r²SCAN and r²SCAN each moved the atoms again, without strain. Each method has its own lattice and elastic constants, and its cutoff's middle is 390 eV in HSE06, 450 eV in DD-r²SCAN and 450 eV in r²SCAN. DD-r²SCAN is a dielectric-dependent global hybrid on r²SCAN, whose 8.5% of exact exchange is the inverse of r²SCAN's optical permittivity. G₀W₀ gives only the slope of the host's gap, on r²SCAN's orbitals and lattice and among 6×6×6 k-points, and warned that its gap or screening isn't converged. Each relaxed cell was searched for lower electronic states, with an open shell's net spin held. A strained one starts from the unstrained structure and magnetic order, so another form may come lower under strain. Dipoles come from the stress less the perfect supercell's, averaged over the defect's own symmetry. Charged formation energies have Kumagai and Oba's correction, with r²SCAN's static permittivity and its slope in the strain. Their dipoles take the band edge's own slope, in place of the program's estimated offset.", "known_error": "Against measurements, and as a share of their mean size, HSE06 missed the volumes of 12 dopants in Si, Ge, GaAs and diamond by 20% on average, the pressure shifts of 16 levels in Si, Ge, GaAs and InP by 19%, and the traceless dipoles of 6 defects in Si and diamond by 26%, with every clear sign right. Most of those levels' shifts are largely the band's own. No other host was checked, and so no oxide or nitride.", "definitions": "Strain and stress are positive in tension. The conventional cell's a lies along x and its b in the plane of x and y, and tensors are listed as xx, yy, zz, yz, xz and xy. The elastic dipole is minus the formation energy's slope in the strain, with the atoms' chemical potentials fixed. The relaxation volume is that energy's slope in the pressure, where 1 Å³ is 6.24 meV/GPa. It's the crystal's change of volume at a fixed number of sites. An atom's listed neighbours are only its nearest, and may leave out bonds that are over about a tenth longer. A charged defect's values depend on where its electrons go, and have the Fermi level tied to the valence band's top unless they name the conduction band. Where a strain splits either edge, dipoles and slopes take its mean, while the series takes the highest valence state and the lowest conduction one. Under biaxial strain the crystal is a film on the named plane with a free face, and under uniaxial stress a bar along the named direction with free sides, both by linear elasticity. Slopes are for the printed orientation under each equivalent plane or direction. The series takes at each sign the one that lowers the energy most, as if the defect could turn. Each charge is oriented and turned by itself, so the difference of two charges' printed slopes needn't be a level's.", "notes": [], "host_crystal": {"space_group": "Fd-3m", "a_b_c_Å": {"HSE06": [5.439, 5.439, 5.439], "DD-r²SCAN": [5.438, 5.438, 5.438], "r²SCAN": [5.444, 5.444, 5.444]}, "volume_per_atom_Å3": {"HSE06": 20.11, "DD-r²SCAN": 20.1, "r²SCAN": 20.17}, "bulk_modulus_GPa": {"HSE06": 98, "DD-r²SCAN": 99, "r²SCAN": 97}, "elastic_constants_in_HSE06_GPa": {"C11": 169, "C12": 63, "C44": 81}, "band_gap_eV": {"HSE06": 1.14, "DD-r²SCAN": 1.13, "r²SCAN": 0.77}, "gap_under_pressure_meV_per_GPa": {"HSE06": -17.8, "DD-r²SCAN": -17.0, "r²SCAN": -17.7, "G₀W₀": -15.4}, "dipole_to_add_per_unit_charge_for_the_conduction_band_in_HSE06_eV": [-1.7, -1.7, -1.7, 0.0, 0.0, 0.0]}, "states": [{"charge": 1, "net_spin_μB": 0, "structure_in_HSE06": {"point_group_within_0.04_Å": "3m", "in_words": "One Nb has 3 Si at 2.46 Å and 1 Si at 2.78 Å, and lies 0.88 Å from a site of Si, which in the perfect crystal has 4 neighbours at a mean 2.35 Å. The host's other largest moves are Si by 0.45 Å.", "nearest_atoms_Å": ["Nb 0.00 0.00 0.00", "Si 0.88 0.88 2.12", "Si 0.88 -2.12 -0.88", "Si -2.12 0.88 -0.88", "Si -1.60 -1.60 1.60"]}, "Bader_charges_and_volumes_in_HSE06": "Nb +0.82 e and 19.2 Å³", "elastic_dipole_eV": {"HSE06": [0.1, 0.1, 0.1, 5.4, 5.4, -5.4], "DD-r²SCAN": [0.5, 0.5, 0.5, 5.5, 5.5, -5.5], "r²SCAN": [0.5, 0.5, 0.5, 5.4, 5.4, -5.4]}, "relaxation_volume_Å3": {"HSE06": 0.1, "DD-r²SCAN": 0.8, "r²SCAN": 0.8}, "relaxation_volume_with_the_Fermi_level_at_the_conduction_band_Å3": {"HSE06": -2.8, "DD-r²SCAN": -2.0, "r²SCAN": -2.1}, "slopes_of_the_formation_energy": {"meV_per_%_of_biaxial_strain": {"(0 0 1), (0 1 0), (1 0 0)": {"HSE06": -1, "DD-r²SCAN": -6, "r²SCAN": -6}}, "meV_per_%_of_strain_under_uniaxial_stress": {"[1 1 0], [1 0 -1], [0 1 -1]": {"HSE06": 57, "DD-r²SCAN": 55, "r²SCAN": 55}, "[1 -1 0], [0 1 1], [1 0 1]": {"HSE06": -58, "DD-r²SCAN": -61, "r²SCAN": -60}}}}, {"charge": 0, "net_spin_μB": 1, "structure_in_HSE06": {"point_group_within_0.04_Å": "-42m", "in_words": "One Nb has 4 Si at 2.51 Å, and lies on a site of Si, which in the perfect crystal has 4 neighbours at a mean 2.35 Å. The largest moments, in μB, are 0.78 on Nb.", "nearest_atoms_Å": ["Nb 0.00 0.00 0.00", "Si -1.47 1.44 1.44", "Si -1.47 -1.44 -1.44", "Si 1.47 1.44 -1.44", "Si 1.47 -1.44 1.44"]}, "Bader_charges_and_volumes_in_HSE06": "Nb +0.90 e and 20.6 Å³", "elastic_dipole_eV": {"HSE06": [8.3, 5.2, 5.2, 0.0, 0.0, 0.0], "DD-r²SCAN": [8.4, 5.3, 5.3, 0.0, 0.0, 0.0], "r²SCAN": [8.1, 5.0, 5.0, 0.0, 0.0, 0.0]}, "relaxation_volume_Å3": {"HSE06": 10.2, "DD-r²SCAN": 10.2, "r²SCAN": 10.0}, "slopes_of_the_formation_energy": {"meV_per_%_of_biaxial_strain": {"(0 0 1), (0 1 0)": {"HSE06": -96, "DD-r²SCAN": -98, "r²SCAN": -94}, "(1 0 0)": {"HSE06": -42, "DD-r²SCAN": -44, "r²SCAN": -41}}, "meV_per_%_of_strain_under_uniaxial_stress": {"[1 1 0], [1 -1 0], [1 0 -1], [1 0 1]": {"HSE06": -45, "DD-r²SCAN": -46, "r²SCAN": -44}, "[0 1 1], [0 1 -1]": {"HSE06": -20, "DD-r²SCAN": -21, "r²SCAN": -19}}}}, {"charge": -1, "net_spin_μB": 2, "structure_in_HSE06": {"point_group_within_0.04_Å": "-43m", "in_words": "One Nb has 4 Si at 2.50 Å, and lies on a site of Si, which in the perfect crystal has 4 neighbours at a mean 2.35 Å. The largest moments, in μB, are 1.40 on Nb.", "nearest_atoms_Å": ["Nb 0.00 0.00 0.00", "Si -1.44 -1.44 1.44", "Si -1.44 1.44 -1.44", "Si 1.44 1.44 1.44", "Si 1.44 -1.44 -1.44"]}, "Bader_charges_and_volumes_in_HSE06": "Nb +0.87 e and 20.5 Å³", "elastic_dipole_eV": {"HSE06": [6.1, 6.1, 6.1, 0.0, 0.0, 0.0], "DD-r²SCAN": [6.1, 6.1, 6.1, 0.0, 0.0, 0.0], "r²SCAN": [5.7, 5.7, 5.7, 0.0, 0.0, 0.0]}, "relaxation_volume_Å3": {"HSE06": 9.9, "DD-r²SCAN": 9.9, "r²SCAN": 9.4}, "relaxation_volume_with_the_Fermi_level_at_the_conduction_band_Å3": {"HSE06": 12.8, "DD-r²SCAN": 12.6, "r²SCAN": 12.2}, "slopes_of_the_formation_energy": {"meV_per_%_of_biaxial_strain": {"(0 0 1), (0 1 0), (1 0 0)": {"HSE06": -76, "DD-r²SCAN": -77, "r²SCAN": -72}}, "meV_per_%_of_strain_under_uniaxial_stress": {"[1 1 0], [1 -1 0], [1 0 -1], [0 1 1], [1 0 1], [0 1 -1]": {"HSE06": -36, "DD-r²SCAN": -36, "r²SCAN": -34}}}}], "levels": [{"transition": "(+1/0)", "above_the_valence_band_eV": {"HSE06": 0.41, "DD-r²SCAN": 0.34, "r²SCAN": 0.2}, "growth_of_its_distance_from_the_valence_band_meV_per_GPa": {"HSE06": 63, "DD-r²SCAN": 59, "r²SCAN": 58}, "growth_of_its_distance_from_the_conduction_band_meV_per_GPa": {"HSE06": -81, "DD-r²SCAN": -76, "r²SCAN": -75}}, {"transition": "(0/-1)", "above_the_valence_band_eV": {"HSE06": 0.64, "DD-r²SCAN": 0.56, "r²SCAN": 0.37}, "growth_of_its_distance_from_the_valence_band_meV_per_GPa": {"HSE06": -2, "DD-r²SCAN": -2, "r²SCAN": -4}, "growth_of_its_distance_from_the_conduction_band_meV_per_GPa": {"HSE06": -16, "DD-r²SCAN": -15, "r²SCAN": -14}}], "agreement_of_the_methods": "Each of the defect's volumes and slopes has 3 methods. Of the 16 that aren't close to zero, they agree on every sign, and their range is a median 7% of the largest size. They agree on the order of the charges' volumes.", "series_in_HSE06": {"hydrostatic_pressure": {"volume_change_%": [-1.5, 0.0, 1.5], "pressure_GPa": [1.52, 0.0, -1.42], "band_gap_eV": [1.109, 1.136, 1.162], "charge_+1": {"change_in_formation_energy_meV": [-2, 0, -4], "the_same_at_the_conduction_band_meV": [-29, 0, 22], "mean_distance_from_Nb_to_its_3_nearest_Si_Å": [2.447, 2.455, 2.463]}, "charge_0": {"change_in_formation_energy_meV": [94, 0, -92], "mean_distance_from_Nb_to_its_4_nearest_Si_Å": [2.504, 2.514, 2.524]}, "charge_-1": {"change_in_formation_energy_meV": [91, 0, -91], "mean_distance_from_Nb_to_its_4_nearest_Si_Å": [2.49, 2.5, 2.51]}, "(+1/0)_above_the_valence_band_eV": [0.503, 0.406, 0.318], "(0/-1)_above_the_valence_band_eV": [0.633, 0.636, 0.638]}, "biaxial_strain_on_(0 0 1)_unless_another_is_named": {"strain_%": [-2.0, -1.0, 0.0, 1.0, 2.0], "stress_GPa": [-3.92, -1.9, 0.0, 1.8, 3.49], "volume_change_per_unit_strain": 1.26, "band_gap_eV": [0.89, 1.015, 1.136, 0.965, 0.799], "rise_of_the_valence_top_beyond_its_mean_slope_meV": [97, 46, 0, 86, 169], "what_spin–orbit_coupling_would_add_to_that_rise_meV": [0, 0, 0, -14, -16], "charge_+1": {"change_in_formation_energy_meV": [54, 36, 0, 75, 128], "the_same_at_the_conduction_band_meV": [-192, -85, 0, -96, -209], "mean_distance_from_Nb_to_its_3_nearest_Si_Å": [2.442, 2.448, 2.455, 2.462, 2.469]}, "charge_0": {"plane": ["(1 0 0)", "(1 0 0)", null, "(0 0 1)", "(0 0 1)"], "change_in_formation_energy_meV": [38, 32, 0, -108, -228], "mean_distance_from_Nb_to_its_4_nearest_Si_Å": [2.497, 2.506, 2.514, 2.522, 2.531]}, "charge_-1": {"change_in_formation_energy_meV": [28, 24, 0, -167, -341], "mean_distance_from_Nb_to_its_4_nearest_Si_Å": [2.484, 2.492, 2.5, 2.508, 2.517]}, "(+1/0)_above_the_valence_band_eV": [0.391, 0.402, 0.406, 0.224, 0.05], "(0/-1)_above_the_valence_band_eV": [0.626, 0.628, 0.636, 0.577, 0.523]}, "uniaxial_stress_along_[1 1 0]_unless_another_is_named": {"strain_%": [-1.0, 0.0, 1.0], "stress_GPa": [-1.76, 0.0, 1.7], "volume_change_per_unit_strain": 0.59, "band_gap_eV": [1.027, 1.136, 1.048], "rise_of_the_valence_top_beyond_its_mean_slope_meV": [74, 0, 40], "what_spin–orbit_coupling_would_add_to_that_rise_meV": [-13, 0, -5], "charge_+1": {"direction": ["[1 1 0]", null, "[1 -1 0]"], "change_in_formation_energy_meV": [9, 0, -21], "the_same_at_the_conduction_band_meV": [-100, 0, -109], "mean_distance_from_Nb_to_its_3_nearest_Si_Å": [2.454, 2.455, 2.46]}, "charge_0": {"direction": ["[0 1 1]", null, "[1 1 0]"], "change_in_formation_energy_meV": [9, 0, -50], "mean_distance_from_Nb_to_its_4_nearest_Si_Å": [2.51, 2.514, 2.518]}, "charge_-1": {"change_in_formation_energy_meV": [-42, 0, -79], "mean_distance_from_Nb_to_its_4_nearest_Si_Å": [2.496, 2.5, 2.504]}, "(+1/0)_above_the_valence_band_eV": [0.407, 0.406, 0.377], "(0/-1)_above_the_valence_band_eV": [0.584, 0.636, 0.608]}}, "run_times": ["r²SCAN relaxation and search for lower states of the perfect supercell, in the DFT code (256 atoms): 158 s on 16 vCPUs (AMD EPYC).", "r²SCAN relaxation, in the DFT code, 2 runs (256 atoms): 250 to 320 s each on 8 vCPUs (AMD EPYC).", "HSE06 relaxation and search for lower states of the perfect supercell, in the DFT code (256 atoms): 30 s on one H200.", "HSE06 relaxation and search for lower states, in the DFT code, 3 runs (256 atoms): 43 to 119 s each on one H200.", "HSE06 relaxations and searches for lower states under strain of the perfect supercell, in the DFT code, 2 runs (256 atoms): 59 to 105 s each on one H100.", "HSE06 relaxations and searches for lower states under strain of the perfect supercell, in the DFT code, 4 runs (256 atoms): 61 to 110 s each on one H200.", "HSE06 relaxations and searches for lower states under strain, in the DFT code, 3 runs (256 atoms): 266 to 686 s each on one H200.", "DD-r²SCAN relaxation and search for lower states of the perfect supercell, in the DFT code (256 atoms): 47 s on one H200.", "DD-r²SCAN relaxation and search for lower states, in the DFT code, 3 runs (256 atoms): 60 to 127 s each on one H200.", "r²SCAN relaxation and search for lower states, in the DFT code, 3 runs (256 atoms): 324 to 974 s each on 16 vCPUs (AMD EPYC, Intel Xeon)."]}